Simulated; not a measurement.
{"formula": "Ag2ZnF8", "space_group": "P2_1/c", "property": "effective masses", "method": {"name": "r²SCAN without spin–orbit coupling or phonons, as the bare bands' conductivity masses, averaged over each edge's carriers at 300 K", "program": "The DFT code and BoltzTraP2 26.3.1"}, "notes": ["A carrier's mass is the harmonic mean over directions.", "The distance to the next band is the least at one k-point, among the states within 0.1 eV of the edge.", "Spin–orbit coupling splits a degenerate valence top, and can make the holes' density-of-states mass lighter.", "Values are capped at 50 mₑ. A heavier mass is only rough, and the interpolation's noise can make it far too light.", "Coordinates of k are in the reciprocal axes of the conventional cell.", "The remaining notes are on the crystal's structure and ground state.", "In our tests on oxides and fluorides of Cu or Ag that is beyond divalent, the gap in r²SCAN was typically 45 to 65% narrower than HSE06's, which may itself be too wide."], "caution": "Some of these results are doubtful; see the notes after them.", "structure": {"cell": {"a": 5.497, "b": 5.165, "c": 10.981, "beta": 108.86}, "sites": [["Ag", "4e", 0.359, 0.2246, 0.3254], ["Zn", "2a", 0, 0, 0], ["F", "4e", 0.0577, 0.1423, 0.1795], ["F", "4e", 0.1582, 0.1997, 0.4419], ["F", "4e", 0.3353, 0.6925, 0.5319], ["F", "4e", 0.4421, 0.7347, 0.2881]], "relaxed_in": "r²SCAN", "starting_structure": "a guess, made by putting other elements into another crystal's structure, and relaxing or resizing it with learned potentials"}, "values": {"electron_mass_mₑ": 1.5, "electron_masses_by_direction_mₑ": {"at 29° from [101]": 0.71, "at 9° from [10−1]": 1.6, "along b": "over 50"}, "electron_density_of_states_mass_mₑ": 4.1, "effective_density_of_conduction_states_at_300_K_per_cm3": 2.1e+20, "conduction_bottom_at": "zone-boundary point k = (0.5, 0, 0)", "distance_to_the_next_conduction_band_eV": 0.0, "hole_mass_mₑ": 4.7, "hole_masses_by_direction_mₑ": {"along b": 1.9, "at 12° from a": 10, "at 12° from the normal to the ab plane": 40}, "hole_density_of_states_mass_mₑ": 10, "effective_density_of_valence_states_at_300_K_per_cm3": 7.9e+20, "valence_top_at": "zone-boundary point k = (0, 0.5, 0.5)", "distance_to_the_next_valence_band_eV": 0.0}, "ground_state": {"method": "r²SCAN", "program": "dft", "energy_above_hull_meV_per_atom": 0, "magnetic_order": "none"}, "notes_on_the_results": {"notes": ["Electrons, whose edge lies at the zone-boundary point k = (0.5, 0, 0): 0.71 mₑ at 29° from [101], 1.64 at 9° from [10−1] and 87 along b, with a harmonic mean of 1.48. Their density-of-states mass, with all bands and valleys, is 4.13 mₑ. At the edge's own wavevector, the next band lies 0.02 eV higher. Among the states within 0.1 eV of the edge, that vertical distance falls to zero.", "Two bands meet at the valence top.", "The gap of these bands, 1.35 eV, is well under HSE06's with spin–orbit coupling, 2.92, so their edges may be other states than the real ones, or have other shapes."], "on_the_method": {"known_error": "We have no test on bands as narrow as its holes', whose masses depend strongly on the functional, and whose real carriers often hop as small polarons."}}, "run_times": {"this_property": ["r²SCAN single point with band energies, 5 runs (22 atoms, 36 k-points): from 16 s (bands at 57 k-points) to 34 s (bands at 320 k-points) on 16 vCPUs (AMD EPYC), summing to 2.0 min.", "r²SCAN single point with band energies (22 atoms, 36 k-points, bands at 1 k-point): 15 s on 4 vCPUs (AMD EPYC).", "BoltzTraP2, band interpolation and Boltzmann transport (22 atoms, 10 bands, 561 irreducible k-points): 10 s on 4 vCPUs (AMD EPYC).", "Together these used 34 vCPU-minutes."]}}